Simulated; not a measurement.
{"series": "Wet etching by H₂O₂ with HF, as an oxidant, with 3 further water molecules: Ge–GeH₃, with OH or GeH₃ on the centre", "what_changes": "the number of GeH₃ groups on the centre", "about": "These values are gathered from the members' own records, and the series may have further members that aren't given here. A pair of members is compared in the methods that have both. The methods disagree on it if two put it in opposite orders, each by more than any stated margin, and it's otherwise too close to tell if one is within that margin. Signs are counted likewise. A percentage is null where the mean size is within the margin. Agreement between methods doesn't show that they're right.", "quantities": [{"quantity": "the free-energy barrier at 25 °C, in kJ/mol, as the largest rise from the separate reactants, their complex or an intermediate", "methods_and_checks": ["Each cluster is a free molecule, whose name gives the bond that breaks after a dash, or as atoms 1 and 2 of its SMILES, and one step's rate isn't a film's etch rate. The functionals' values are def2-TZVPD single points by PySCF 2.15.1, in SMD water unless another continuum is named, on B3LYP-D4's structures, which a learned potential proposed, and with B3LYP-D4's vibrations. Any CCSD(T) is Psi4 1.11's DLPNO, with MP2's correction to the basis limit and ωB97M-V's solvation. The separate reactants are the cluster alone, and the etchant with its waters, each at 1 mol/L but for water, which is pure. Every method's barrier is along the path whose top is the lowest found by ωB97M-V, though it may start from a minimum beside that path, and every method's highest free energy is on that same path, which needn't be the lowest by the other methods. These calculations missed their check against measurements. ωB97M-V's barriers are 13 kJ/mol (17%) off on average for molecules in water, and order 49 of 53 clearly different pairs rightly, but its differences are about as far off as the measured ones are large. Against films' etch rates it's 27 kJ/mol (30%) off for Si, Ge and their compounds, and 44 (54%) too low for metals' oxides. It orders only 24 of 35 clear pairs of films rightly, and wrongly makes nitride faster than silica in dilute HF, and Ge slower than Si in H₂O₂.", "In our oxidations by peroxides, ωB97M-V is on average 14 kJ/mol (about 12% of the barrier) above CCSD(T) at 100 highest saddles whose O–O is over 1.7 Å, by up to 49, but on average level with it at 292 shorter ones. So a barrier with a long O–O is probably too high, and its choice between two mechanisms with unlike O–O lengths is unreliable.", "The products' complex is the lowest oxidised form that was found, which may lie further steps beyond the last saddle.", "The etchant's parts start together, and the cost of bringing them together from a dilute bath is left out."], "members": [{"member": "Ge(OH)₃–GeH₃", "note": "Oxidation in several steps. Its zero leaves out the coming together of HF and H₂O₂ from a dilute bath, whose free energy is +10 kJ/mol by ωB97M-V at 1 mol/L, from three waters round each. Its record lists a doubt.", "ωB97M-V": 125.8, "LC-ωPBE-D3(BJ)": 166.8, "ωB97M-V in C-PCM": 114.1}, {"member": "Ge(GeH₃)₂(OH)–GeH₃", "note": "Oxidation in several steps. Its zero leaves out the coming together of HF and H₂O₂ from a dilute bath, whose free energy is +10 kJ/mol by ωB97M-V at 1 mol/L, from three waters round each.", "ωB97M-V": 137.1, "PBE0-D3(BJ)": 128.3, "LC-ωPBE-D3(BJ)": 157.0, "ωB97M-V in C-PCM": 148.8}, {"member": "Ge(GeH₃)₃–GeH₃", "note": "Oxidation in one step. Its zero leaves out the coming together of HF and H₂O₂ from a dilute bath, whose free energy is +10 kJ/mol by ωB97M-V at 1 mol/L, from three waters round each. Its record lists a doubt.", "ωB97M-V": 165.2, "PBE0-D3(BJ)": 141.7, "r²SCAN-D4": 101.3, "LC-ωPBE-D3(BJ)": 192.1, "ωB97M-V in C-PCM": 174.1}]}, {"quantity": "the path's highest free energy above the separate reactants at 25 °C, in kJ/mol", "methods_and_checks": ["Each cluster is a free molecule, whose name gives the bond that breaks after a dash, or as atoms 1 and 2 of its SMILES, and one step's rate isn't a film's etch rate. The functionals' values are def2-TZVPD single points by PySCF 2.15.1, in SMD water unless another continuum is named, on B3LYP-D4's structures, which a learned potential proposed, and with B3LYP-D4's vibrations. Any CCSD(T) is Psi4 1.11's DLPNO, with MP2's correction to the basis limit and ωB97M-V's solvation. The separate reactants are the cluster alone, and the etchant with its waters, each at 1 mol/L but for water, which is pure. Every method's barrier is along the path whose top is the lowest found by ωB97M-V, though it may start from a minimum beside that path, and every method's highest free energy is on that same path, which needn't be the lowest by the other methods. These calculations missed their check against measurements. ωB97M-V's barriers are 13 kJ/mol (17%) off on average for molecules in water, and order 49 of 53 clearly different pairs rightly, but its differences are about as far off as the measured ones are large. Against films' etch rates it's 27 kJ/mol (30%) off for Si, Ge and their compounds, and 44 (54%) too low for metals' oxides. It orders only 24 of 35 clear pairs of films rightly, and wrongly makes nitride faster than silica in dilute HF, and Ge slower than Si in H₂O₂.", "In our oxidations by peroxides, ωB97M-V is on average 14 kJ/mol (about 12% of the barrier) above CCSD(T) at 100 highest saddles whose O–O is over 1.7 Å, by up to 49, but on average level with it at 292 shorter ones. So a barrier with a long O–O is probably too high, and its choice between two mechanisms with unlike O–O lengths is unreliable.", "The products' complex is the lowest oxidised form that was found, which may lie further steps beyond the last saddle.", "The etchant's parts start together, and the cost of bringing them together from a dilute bath is left out."], "members": [{"member": "Ge(OH)₃–GeH₃", "ωB97M-V": 125.8, "LC-ωPBE-D3(BJ)": 166.8, "ωB97M-V in C-PCM": 114.1}, {"member": "Ge(GeH₃)₂(OH)–GeH₃", "ωB97M-V": 137.1, "PBE0-D3(BJ)": 128.3, "LC-ωPBE-D3(BJ)": 157.0, "ωB97M-V in C-PCM": 148.8}, {"member": "Ge(GeH₃)₃–GeH₃", "ωB97M-V": 165.2, "PBE0-D3(BJ)": 141.7, "r²SCAN-D4": 101.3, "LC-ωPBE-D3(BJ)": 192.1, "ωB97M-V in C-PCM": 174.1}]}]}